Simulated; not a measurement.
{"film": "amorphous In–Si–Zn oxide (In:Si:Zn = 3:1:2)", "defect": "one H in an oxygen vacancy", "series": "Single H atoms in oxygen vacancies in amorphous In–Si–Zn oxide (In:Si:Zn = 3:1:2), from site to site", "method": "Plane-wave PAW DFT in our DFT code, at the one k-point (¼, ¼, ¼) and at the film's own fixed lattice. r²SCAN found the structures, with the middle of a smooth cutoff at 330 eV in the searches and then at 540 eV. HSE06, DD-PBE0 and HISS are single points at those structures, at 510 eV. DD-PBE0 has 1/ε∞ = 0.282 of exact exchange, by the film's calculated ε∞, and HISS is a double range-separated hybrid. An even number of electrons was relaxed without spin, and then tested for a lower magnetic state in r²SCAN, but in the hybrids only at saddles with a narrow gap. \"HSE06, relaxed\" is no single point, but has each structure converged again in HSE06. At each charge DFT relaxed starting structures about the site, and for a full shell that stayed there a learned potential proposed more. The lowest form at the site was taken, which needn't be the lowest in the cell. Where hops were searched, it then settled, step by step, into any lower minimum that it reaches with its electrons kept, either over less than 0.2 eV or, if that minimum is no hop away, by a way no higher than its lowest hop. Values are for the settled form unless they say otherwise. Only forms with the H on metal were searched, and a hydroxyl beside trapped electrons may lie lower, as one did by 1.1 eV in r²SCAN in a cell of amorphous SnO₂. Further electrons count as the defect's if a metal within 4.2 Å of the H has a good share of them, so their trap may be a new bond beside it. Some starts at −1 moved metals, an O or the H by 1 to 3 Å to make room for one, and how fast such a form arises is unknown. The learned potential followed up only the first round of those starts, and only where that gave a new or lower form. A hop moves an O or H by over 1.5 Å to another site, or changes what an H is bonded to. It keeps any trapped electrons at every minimum and saddle on its way, and in r²SCAN has a barrier back of at least 0.15 eV. Its barrier is r²SCAN's highest saddle over the start, with no zero-point energy or correction for images. Where it has several, those within 0.1 eV of that one were tested too, and some lower ones, as where its prefactor is large. Its rate adds the waiting time over any of them that lengthens the wait by a quarter or more in some method. An untested one may still be the slowest. A rate is along that one way, and counts no time in any minimum but the start. A hop's end may fall further. A single hop may be undone, so these aren't the activation energies of diffusion. Climbing-image nudged elastic bands (NEBs) ran towards the likeliest neighbouring minima. A saddle was sought at each hump, and any that converged was relaxed down both sides, until saddles, or NEBs with no hump, joined the two ends, or a few rounds had run. The lowest hops found are given, with each sort of end in turn. Rates are from harmonic transition-state theory with quantum modes and no thermal expansion, times Skodje and Truhlar's tunnelling factor for a parabolic barrier. A prefactor is one saddle's rate divided by exp(−barrier/kT), so it includes the zero-point energy, which the barrier leaves out. Every method's rate has r²SCAN's prefactor, in which any other mode within 15 cm⁻¹ of zero counts as 15. The modes are the whole cell's, at the lower cutoff. Structures and charges are r²SCAN's. A metal counts as bonded to O and to H within 2.65 and 2.45 Å for In, 2.15 and 1.95 Å for Si and 2.5 and 2.25 Å for Zn. A bond to O is broken or made if it passes that by 0.15 Å on both sides. Coordinates are in Å from the O, the vacant site, the H or the middle of two H.", "film's_making": "The film is modelled by 6 cubic and periodic cells of 145 atoms, with no surface and no hydrogen of their own. They're fully oxidised (In at +3, Si at +4, Zn at +2), so no cation dopes them, and they have no carriers. A learned potential cooled each from a melt, at 30 K/ps from 1,900 to 700 K, at no pressure. Its cations began mixed at random, and cells so small can't show whether they would separate. r²SCAN relaxed the cells to zero pressure, though a cube keeps a shear stress, mostly of 1 to 2 GPa, and aged them: it put a vacancy (neutral, and +2) or a proton at each O, or a hydride beside each metal atom, relaxed, undid that and relaxed again, and kept forms that were over 0.04 eV lower with no O–O or metal–metal bond. A wider search can still find lower ones. A sputtered or ALD film isn't made so, and its structure may differ.", "known_errors": "A random sample of defects was repeated, across some tens of amorphous oxides of In or Sn with various other cations. At the same structures, 55 r²SCAN barriers differed in VASP by 0.04 eV (root mean square; 5% of their mean). Against the RPA at the same structures, 227 barriers differed by 14% of their mean in r²SCAN, 8% in HSE06, 7% in DD-PBE0 and 18% in HISS (root mean squares). On average r²SCAN's were 7% lower, and HISS's 7% higher. The following tests are of the same methods in amorphous In–Ga–Zn oxides, and not in this film. At 34 sites r²SCAN's search was repeated with twice the effort and another seed. Of their 50 lowest barriers, 37 stayed within 0.05 eV. The rest moved by a median of 24%, and three several-fold, mostly as the defect began in another form. At the full cutoff and with opposite finite differences, 12 hops' r²SCAN prefactors moved by 0.08 of a decade (root mean square; 20%), but the harmonic approximation itself wasn't tested. Converged again in cells eight times as large, in r²SCAN at the lower cutoff, 61 barriers moved by 0.10 eV (root mean square; 12% of their mean), and most where the defect rearranges the film widely. Nine more had saddles whose filled level lay over r²SCAN's conduction edge or within 0.3 eV of it, and at least four of those ionised. Even with their electrons kept at the defect, the nine fell by 25% on average (17% in HSE06 at those structures), and two by over 75%.", "lab_check": "Nothing that this method gives for defects in this film has been checked against measurements. Against six measured amorphous oxides with Sn or Mg, HSE06's gaps were on average 31% too narrow, and HISS's and DD-PBE0's 12 and 15% off (root mean squares). What follows is of the same method in oxides of In, Ga and Zn alone. We found no measured barrier or rate that is known to be this defect's, so these values are unchecked. Models of films' anneals and transistors' drift that were built on like calculations have missed their tests against measurements.", "cell": {"atoms": "In30 Si10 Zn20 O85", "side_Å": 12.18, "film's_density_g/cm³": 5.81}, "site": "cell 6, site 79 (In2Si), an O that was chosen at random, apart from its cell's others", "charges": [{"charge": "+1", "start": {"vacant_O_site_in_the_perfect_film": {"its_metals_(and_how_many_O_each_has)": "Si at 1.62 Å (4 O), In at 2.19 Å (6 O), In at 2.22 Å (6 O)", "Bader_charge_e": -1.53, "electron's_potential_energy_over_the_mean_at_O_eV": 0.08}, "hydrogen_is": "H on metal", "hydrogen": [{"nearest_O_Å": 2.488, "its_metals": "Si at 1.49 Å (3 O)", "Bader_charge_e": -0.73}]}, "search": "36 relaxations at neighbouring places, 25 NEBs and 33 saddles", "ionising": "It can give electrons to the conduction band, as it becomes a hydroxyl. In r²SCAN the lowest such way found has its top 1.55 eV over the start. That is only an upper bound, and has no rate, since the band lies well over its true edge at this k-point.", "hops": [{"hop": "from H on metal to a hydroxyl", "saddles_on_the_way": 1, "H_moves_Å": [2.26], "film's_change": {"furthest_move": "In by 0.49 Å"}, "saddle": {"its_unstable_mode_moves_most": "H", "hydrogen": [{"nearest_O_Å": 1.296, "next_O_Å": 2.54, "between_those_O_Å": 3.52, "nearest_O's_metals": "Zn at 1.96 Å (4 O), In at 2.23 Å (6 O), In at 2.25 Å (6 O)", "Bader_charge_e": 0.1}], "atoms_within_3.5_Å_of_the_moving_H_xyz": "H 0.00 0.00 0.00; O 0.45 -1.00 -0.69; Si -0.28 1.78 0.63; In -1.41 -0.41 -1.77; Zn 1.81 0.05 1.78; O 1.22 1.83 1.26; Zn 1.63 -0.40 -2.14; In -1.67 -1.16 1.83; O 0.00 -0.18 2.83; O 0.12 0.79 -2.76; O -2.64 -1.15 -0.22; O -0.40 2.81 -0.64; In 1.17 -2.92 0.23; O -0.70 -2.88 1.18; O 2.56 -1.65 1.21; O -1.28 2.49 1.78; O 3.28 0.69 -0.23; O -2.95 1.34 -1.17", "imaginary_wavenumber_cm⁻¹": 1468}, "end": {"hydrogen_is": "a hydroxyl", "hydrogen": [{"nearest_O_Å": 0.97, "next_O_Å": 2.48, "between_those_O_Å": 2.89, "nearest_O's_metals": "Zn at 1.99 Å (4 O), In at 2.26 Å (6 O), In at 2.37 Å (6 O)", "Bader_charge_e": 0.55}], "trapped_electrons": {"of_the_highest_filled_level": "Si with 3 O has 25% (and gains 1.03 e), In with 5 O has 12% (and gains 0.31 e)", "closest_of_those_metals": "Si–In at 2.92 Å, against 3.47 in the perfect film"}}, "end_over_the_start_eV": {"r²SCAN": 0.85, "HSE06": 0.73, "DD-PBE0": 0.74, "HISS": 0.86}, "barrier_eV": {"r²SCAN": 1.54, "HSE06": 1.59, "DD-PBE0": 1.65, "HISS": 1.9, "HSE06, relaxed": 1.59}, "barrier's_range_across_methods": {"eV": 0.37, "percent_of_their_mean": 22}, "repeats": [{"method": "Exact exchange with RPA correlation in our DFT code, on r²SCAN's orbitals, with a screening cutoff of 200 eV and at the same k-point and structures. The program warns of so coarse a mesh, but in one InGaZnO₄ cell a 2×2×2 one moved a level and two barriers by under 0.01 eV (about 1% of a barrier).", "barrier_eV": 1.8}], "zero-point_change_eV": -0.13, "rates": {"100 °C": {"prefactor_THz": 2400.0, "log10_of_the_rate_per_second": {"r²SCAN": -5.4, "HSE06": -6.1, "DD-PBE0": -6.9, "HISS": -10.3, "HSE06, relaxed": -6.2}, "range_in_decades": 4.9, "H's_rate_over_D's": 8.3}, "250 °C": {"prefactor_THz": 310.0, "log10_of_the_rate_per_second": {"r²SCAN": -0.3, "HSE06": -0.8, "DD-PBE0": -1.4, "HISS": -3.9, "HSE06, relaxed": -0.9}, "range_in_decades": 3.5, "H's_rate_over_D's": 3.0}, "400 °C": {"prefactor_THz": 150.0, "log10_of_the_rate_per_second": {"r²SCAN": 2.7, "HSE06": 2.3, "DD-PBE0": 1.8, "HISS": -0.1, "HSE06, relaxed": 2.2}, "range_in_decades": 2.7, "H's_rate_over_D's": 2.2}}, "notes": ["At the end, relaxing in HSE06 led to another structure, with a move of 0.7 Å, so that has no value."]}, {"hop": "from H on metal to a hydroxyl", "saddles_on_the_way": 1, "H_moves_Å": [2.56], "film's_change": {"furthest_move": "In by 1.40 Å", "move_over_0.5_Å": "1 In, 5 O, 1 Si and 1 Zn", "bonds_broken": "4 In–O", "bonds_made": "2 In–O and 2 Zn–O"}, "saddle": {"its_unstable_mode_moves_most": "H", "hydrogen": [{"nearest_O_Å": 1.196, "next_O_Å": 2.54, "between_those_O_Å": 2.9, "nearest_O's_metals": "In at 2.16 Å (5 O), In at 2.27 Å (5 O), In at 2.36 Å (6 O)", "Bader_charge_e": 0.23}], "atoms_within_3.5_Å_of_the_moving_H_xyz": "H 0.00 0.00 0.00; O -0.55 -1.01 -0.32; Si 1.27 1.58 0.45; In 0.85 -0.65 -1.92; In 0.12 -1.37 1.82; O -1.66 1.53 -1.16; O -1.76 -0.30 2.10; In -2.79 0.54 0.28; O 0.49 2.39 1.72; O 1.26 2.59 -0.84; O 2.54 -1.61 -1.15; O -0.88 0.05 -3.17; O 1.83 -0.35 2.71; O 2.85 1.44 0.89; Zn -0.58 3.19 -1.07; O 1.18 -3.03 1.14", "imaginary_wavenumber_cm⁻¹": 1264}, "end": {"hydrogen_is": "a hydroxyl", "hydrogen": [{"nearest_O_Å": 0.994, "next_O_Å": 1.66, "between_those_O_Å": 2.62, "nearest_O's_metals": "In at 2.14 Å (5 O), In at 2.15 Å (5 O), In at 2.55 Å (5 O)", "Bader_charge_e": 0.62}], "trapped_electrons": {"of_the_highest_filled_level": "Si with 3 O has 24% (and gains 1.00 e), In with 5 O has 13% (and gains 0.36 e)", "closest_of_those_metals": "Si–In at 2.75 Å, against 3.47 in the perfect film"}}, "end_over_the_start_eV": {"r²SCAN": 0.83, "HSE06": 0.57, "DD-PBE0": 0.57, "HISS": 0.62, "HSE06, relaxed": 0.58}, "barrier_eV": {"r²SCAN": 2.02, "HSE06": 1.99, "DD-PBE0": 2.05, "HISS": 2.26, "HSE06, relaxed": 2.0}, "barrier's_range_across_methods": {"eV": 0.27, "percent_of_their_mean": 13}, "zero-point_change_eV": -0.14, "rates": {"100 °C": {"prefactor_THz": 17000.0, "log10_of_the_rate_per_second": {"r²SCAN": -11.0, "HSE06": -10.7, "DD-PBE0": -11.4, "HISS": -14.3, "HSE06, relaxed": -10.7}, "range_in_decades": 3.6, "H's_rate_over_D's": 5.1}, "250 °C": {"prefactor_THz": 3700.0, "log10_of_the_rate_per_second": {"r²SCAN": -3.8, "HSE06": -3.6, "DD-PBE0": -4.1, "HISS": -6.2, "HSE06, relaxed": -3.7}, "range_in_decades": 2.6, "H's_rate_over_D's": 2.6}, "400 °C": {"prefactor_THz": 2000.0, "log10_of_the_rate_per_second": {"r²SCAN": 0.2, "HSE06": 0.4, "DD-PBE0": 0.0, "HISS": -1.6, "HSE06, relaxed": 0.4}, "range_in_decades": 2.0, "H's_rate_over_D's": 2.1}}, "notes": ["Its prefactor is unusually large, as the modes are much softer at the saddle. The harmonic rate may be too high."]}, {"hop": "from H on metal to a hydroxyl", "saddles_on_the_way": 1, "H_moves_Å": [2.43], "film's_change": {"furthest_move": "Zn by 0.93 Å", "move_over_0.5_Å": "2 Zn and 4 O", "bonds_broken": "1 In–O and 3 Zn–O", "bonds_made": "3 In–O and 2 Zn–O"}, "saddle": {"its_unstable_mode_moves_most": "H", "hydrogen": [{"nearest_O_Å": 1.165, "next_O_Å": 2.31, "between_those_O_Å": 2.94, "nearest_O's_metals": "Zn at 2.00 Å (4 O), Zn at 2.04 Å (4 O), In at 2.26 Å (5 O)", "Bader_charge_e": 0.2}], "atoms_within_3.5_Å_of_the_moving_H_xyz": "H 0.00 0.00 0.00; O 0.09 -0.41 1.09; Si 0.02 1.62 -0.90; In -1.57 -1.63 0.15; O 1.58 1.63 -0.42; Zn -0.32 1.44 1.85; Zn 2.40 -0.09 -0.18; O -0.91 2.44 0.22; Zn 0.59 -1.77 2.47; O 0.82 -1.60 -2.64; O -0.41 -3.22 -0.47; O -2.34 -1.44 -1.90; O -0.11 2.48 -2.28; O -3.31 -0.48 0.60", "imaginary_wavenumber_cm⁻¹": 1038}, "end": {"hydrogen_is": "a hydroxyl", "hydrogen": [{"nearest_O_Å": 0.966, "next_O_Å": 2.41, "between_those_O_Å": 2.94, "nearest_O's_metals": "Zn at 1.99 Å (4 O), Zn at 2.03 Å (4 O), In at 2.46 Å (6 O)", "Bader_charge_e": 0.56}], "trapped_electrons": {"of_the_highest_filled_level": "Si with 3 O has 28% (and gains 1.10 e), In with 5 O has 12% (and gains 0.30 e)", "closest_of_those_metals": "Si–In at 2.82 Å, against 3.44 in the perfect film"}}, "end_over_the_start_eV": {"r²SCAN": 1.39, "HSE06": 1.32, "DD-PBE0": 1.35, "HISS": 1.5, "HSE06, relaxed": 1.22}, "barrier_eV": {"r²SCAN": 2.16, "HSE06": 2.18, "DD-PBE0": 2.24, "HISS": 2.45, "HSE06, relaxed": 2.17}, "barrier's_range_across_methods": {"eV": 0.29, "percent_of_their_mean": 13}, "zero-point_change_eV": -0.12, "rates": {"100 °C": {"prefactor_THz": 2700.0, "log10_of_the_rate_per_second": {"r²SCAN": -13.7, "HSE06": -14.1, "DD-PBE0": -14.8, "HISS": -17.6, "HSE06, relaxed": -13.8}, "range_in_decades": 4.0, "H's_rate_over_D's": 3.6}, "250 °C": {"prefactor_THz": 920.0, "log10_of_the_rate_per_second": {"r²SCAN": -5.8, "HSE06": -6.1, "DD-PBE0": -6.6, "HISS": -8.6, "HSE06, relaxed": -5.9}, "range_in_decades": 2.8, "H's_rate_over_D's": 2.3}, "400 °C": {"prefactor_THz": 570.0, "log10_of_the_rate_per_second": {"r²SCAN": -1.4, "HSE06": -1.6, "DD-PBE0": -2.0, "HISS": -3.6, "HSE06, relaxed": -1.5}, "range_in_decades": 2.2, "H's_rate_over_D's": 1.9}}}]}], "note_on_the_runs": "A run of rough relaxations has up to four, with the time of all and the steps of the longest.", "run_times": ["rough r²SCAN relaxations of a search, in our DFT code, 9 runs (145 atoms): 328 to 1,306 s each on 4 vCPUs (AMD EPYC, Intel Xeon).", "rough r²SCAN bands, with their saddles and descents, in our DFT code, 25 runs (145 atoms): 206 to 5,427 s each on 4 vCPUs (AMD EPYC, Intel Xeon).", "r²SCAN saddle search and single point, in our DFT code, 4 runs (145 atoms): 189 to 951 s each on 8 vCPUs (AMD EPYC, Intel Xeon).", "single points in HSE06, DD-PBE0, HISS, with the search for lower states, in our DFT code, 6 runs (145 atoms): 37 to 86 s each on one H100.", "HSE06 saddle search and single point, in our DFT code, 3 runs (145 atoms): 29 to 35 s each on one H100.", "r²SCAN relaxation and single point, in our DFT code, 3 runs (145 atoms): 222 to 251 s each on 8 vCPUs (Intel Xeon).", "HSE06 relaxation and single point, in our DFT code, 3 runs (145 atoms): 23 to 26 s each on one H100.", "the whole cell's rough r²SCAN force constants, by finite differences, in our DFT code, 4 runs (145 atoms): 119 to 156 s each on one H100.", "single point with r²SCAN, then the RPA, in our DFT code, 2 runs (145 atoms): 63 to 64 s each on one H100."]}